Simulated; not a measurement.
{"property": "local vibrational modes of a defect", "host": "diamond", "formula": "C", "defect": "an interstitial C paired with an interstitial C", "symbol": "C_i–C_i", "charge": "-1", "space_group_of_the_host": "Fd-3m", "series": ["Local modes of an interstitial C paired with another defect, in diamond", "Local modes of C_i–C_i in diamond, by charge", "Local modes of C_i–C_i(-1) across hosts"], "method": "Every value is calculated by DFT, and not measured, in the plane-wave PAW program VASP 6.6.1, and is in the meta-GGA r²SCAN unless it's under another method's name. The cell has 96 sites, on the lattice of r²SCAN in our DFT code, with one mean-value k-point, a cutoff of 500 eV and the PAW file C_GW_new. Its charge has a uniform background, and its forces no correction for that. Each run began with a rough one in PBEsol, from neutral atoms, whose mismatch in charge can set off a BRMIX warning there. The form and spin that it starts from were the lowest at this charge in HSE06, in a search of many sites, shapes and spins in our DFT code, on an earlier build, in which this charge is stable for some Fermi levels. That leaves out states whose carrier spreads into the host's bands. Such a search misses a lower form in about 4% of cases. r²SCAN relaxed that start, and moved each light atom (C#2 and C#1) by ±0.02 Å along three axes. The other force constants began as the perfect supercell's in r²SCAN, with guessed springs for new bonds. Those that a local mode needs were then calculated, by further moves along it, until at least 95% of it lay along calculated moves. That analysis is by our own code. To compare methods, the screened hybrid HSE06 and the GGAs PBEsol and RPBE were each set to relax the defect in that cell, and to move it there along the highest of those modes, up to three (only the highest of a degenerate set), allowing for a small change in their shape. All keep that one lattice. Each method's own would change its values. There is no dispersion term, spin–orbit coupling, temperature or zero-point expansion of the lattice.", "lab_check": "For modes of heavier atoms, r²SCAN passed a check against 45 measured lines in semiconductors, with none in an oxide. It found no mode for one. Its harmonic values of the rest were 2.0% off on average and 9% at worst, and its changes between defects in one host were 8% off, with the right sign in 269 of the 270 that were over 3%. HSE06 was about 2% off, and PBEsol and RPBE 3 to 4% too low. Over both H and heavier atoms, 45 isotope shifts were 4.6% off. Most of the measured lines were read in abstracts, reviews and tables, and no mode in a gap of the host's bands was among them.", "known_error": "In 95 defects in oxides, nitrides and other crystals with wide gaps, a cell of about twice this size changed local modes by 0.5% on average and 2.6% at most, but for one that relaxed otherwise. A 2×2×2 k-mesh changed those of about 120 defects by 0.2% on average and 3% at most. Harder PAW files at 950 eV changed 115 defects' modes by 0.5% on average and 7% at most. Moving every atom changed three defects' by at most 0.2%. A mode near a band's edge can count as local in one cell and not in another, and one can be missed if it's weakly localised, above all in a gap, or if it lies mostly on a displaced neighbour. Under 1,000 cm⁻¹ HSE06's values, which come from its forces, are now and then rough. ", "definitions": "A local mode here lies outside the perfect crystal's phonon bands (over 1% above their top, or in a gap and 2.5% clear of them), and has at least 30% of its kinetic energy on the light atoms and their neighbours. The defect's other atoms may have modes of their own, which are given apart, and only where they were calculated and lie over 2% above the bands. The point group is that of the atoms within about 3 Å of the defect, to 0.05 Å. Modes that it makes degenerate are given as one, at their mean, since the cell's shape and its k-points can split them, and can lower the point group too. Wavenumbers are harmonic unless they're called anharmonic, and are for each element's commonest isotope. Whether a mode shows in infrared absorption or Raman scattering isn't calculated. A light atom's force constants and own wavenumbers are with every other atom held, along its three principal axes, and aren't lines of a spectrum. Its quartiles are those of the wavenumbers among which its kinetic energy along that axis is shared once all atoms move. Inside the host's bands these are rough, since they rest mostly on the perfect crystal's force constants, and are no sharp lines. A small v is a vacancy.", "structure_in_r²SCAN": {"shape": "One C lies 0.83 Å from a 4-fold site of C, with 3 C at 1.28 to 1.40 Å. One C lies 0.87 Å from a 4-fold site of C, with 3 C at 1.35 to 1.43 Å. One C lies 0.82 Å from a 4-fold site of C, with 3 C at 1.28 to 1.38 Å. A 4-fold site of C is empty, 1.32 Å from the C, 1.21 Å from the C and 1.41 Å from the C. Of the host's other atoms, these have drawn together: C–C from 2.52 to 1.53 Å. Of the host's other atoms, these have drawn apart: C–C from 1.54 to 2.36 Å, C–C from 1.54 to 2.41 Å and C–C from 1.54 to 2.43 Å.", "point_group": "C1", "atoms_Å": {"C#1": "0.000 0.000 0.000", "C#2": "-1.784 -1.758 0.041", "C#3": "-1.853 -0.865 -0.873", "C#4": "-0.186 -0.421 1.272", "C#5": "-1.255 -1.520 1.273", "C#6": "-2.615 -2.856 -0.228", "C#7": "1.100 0.876 -0.226", "C#8": "-1.204 0.301 -0.710", "C#9": "0.261 1.835 -1.024", "C#10": "1.107 2.649 -1.863", "C#11": "0.284 -1.941 -1.039"}, "largest_force_left_eV/Å": 0.004}, "electrons_in_r²SCAN": {"net_spin_μB": 1, "moments_in_the_atoms'_spheres_μB": {"C#1": 0.23, "C#3": 0.05, "C#11": 0.28}, "least_gap_within_one_spin_at_the_k_point_eV": 1.38, "energies_of_other_net_spins_above_it_unrelaxed_eV": {"3 μB": 2.75}}, "top_of_the_host's_phonon_bands_in_r²SCAN": "1349 cm⁻¹, from the force constants of a perfect cell of 216 sites.", "local_modes": [{"r²SCAN_wavenumber_cm⁻¹": 1994, "degeneracy": 1, "lies": "48% above the host's phonon bands", "motion": "It mainly stretches C#3–C#2.", "shares_of_its_kinetic_energy": {"C#3": 0.45, "C#2": 0.42, "C#8": 0.07, "C#5": 0.04}, "moves_for_a_longest_of_1": {"C#1": "0.02 0.03 -0.05", "C#2": "0.12 -0.50 0.83", "C#3": "0.14 0.84 -0.53", "C#4": "-0.01 -0.02 0.07", "C#5": "-0.11 -0.01 -0.30", "C#8": "-0.21 -0.35 0.03"}, "changes_of_bonds_with_those_moves": {"C#2–C#3": 1.9, "C#2–C#5": -1.02, "C#2–C#6": -0.18, "C#1–C#4": 0.14}, "direction_of_C#2's_move": "15° from a ⟨110⟩ direction", "isotopes_in_r²SCAN": [{"change": "¹³C in place of ¹²C at C#2 and C#1", "wavenumber_cm⁻¹": 1963, "shift_cm⁻¹": -31.1}, {"change": "¹³C in place of ¹²C at C#3", "wavenumber_cm⁻¹": 1960, "shift_cm⁻¹": -33.4}], "by_method_cm⁻¹": {"r²SCAN": 1994, "HSE06": 2025, "PBEsol": 1950, "RPBE": 1961}, "methods'_range_as_%_of_their_mean": 3.8}, {"r²SCAN_wavenumber_cm⁻¹": 1837, "degeneracy": 1, "lies": "36% above the host's phonon bands", "shares_of_its_kinetic_energy": {"C#3": 0.47, "C#8": 0.25, "C#2": 0.12, "C#5": 0.04}, "moves_for_a_longest_of_1": {"C#2": "-0.18 0.02 -0.47", "C#3": "0.60 0.55 0.58", "C#5": "0.13 0.06 0.27", "C#6": "0.03 0.00 0.07", "C#8": "-0.41 -0.60 -0.05", "C#9": "0.04 0.04 -0.03"}, "changes_of_bonds_with_those_moves": {"C#2–C#3": -0.42, "C#2–C#5": 0.8, "C#2–C#6": -0.21, "C#1–C#8": 0.29}, "isotopes_in_r²SCAN": [{"change": "¹³C in place of ¹²C at C#2 and C#1", "wavenumber_cm⁻¹": 1827, "shift_cm⁻¹": -9.5}], "by_method_cm⁻¹": {"r²SCAN": 1837, "HSE06": 1847, "PBEsol": 1809, "RPBE": 1816}, "methods'_range_as_%_of_their_mean": 2.1}, {"r²SCAN_wavenumber_cm⁻¹": 1746, "degeneracy": 1, "lies": "29% above the host's phonon bands", "motion": "It mainly stretches C#4–C#1.", "shares_of_its_kinetic_energy": {"C#1": 0.54, "C#4": 0.39, "C#7": 0.02}, "moves_for_a_longest_of_1": {"C#1": "0.22 0.41 -0.89", "C#2": "0.02 0.09 -0.03", "C#3": "0.03 -0.05 0.10", "C#4": "-0.08 -0.27 0.81", "C#5": "-0.04 0.00 -0.07", "C#7": "-0.14 -0.14 0.08", "C#8": "0.03 -0.06 0.10", "C#9": "-0.02 -0.06 0.03"}, "changes_of_bonds_with_those_moves": {"C#2–C#3": -0.2, "C#2–C#6": 0.12, "C#1–C#4": 1.84, "C#1–C#7": -0.76, "C#1–C#8": -0.42}, "direction_of_C#1's_move": "24° from a ⟨110⟩ direction", "isotopes_in_r²SCAN": [{"change": "¹³C in place of ¹²C at C#2 and C#1", "wavenumber_cm⁻¹": 1710, "shift_cm⁻¹": -36.2}, {"change": "¹³C in place of ¹²C at C#4", "wavenumber_cm⁻¹": 1722, "shift_cm⁻¹": -24.3}], "by_method_cm⁻¹": {"r²SCAN": 1746, "HSE06": 1755, "PBEsol": 1714, "RPBE": 1720}, "methods'_range_as_%_of_their_mean": 2.4}, {"r²SCAN_wavenumber_cm⁻¹": 1719, "degeneracy": 1, "lies": "27% above the host's phonon bands", "shares_of_its_kinetic_energy": {"C#2": 0.45, "C#5": 0.23, "C#6": 0.12, "C#3": 0.11}, "moves_for_a_longest_of_1": {"C#1": "-0.08 -0.08 0.09", "C#2": "0.52 0.72 0.45", "C#3": "0.19 -0.13 0.43", "C#4": "0.03 0.03 -0.08", "C#5": "-0.32 -0.10 -0.64", "C#6": "-0.32 -0.41 -0.07", "C#8": "-0.04 -0.09 0.00"}, "changes_of_bonds_with_those_moves": {"C#2–C#3": -0.56, "C#2–C#5": -1.45, "C#2–C#6": 1.49, "C#1–C#4": -0.21, "C#1–C#7": 0.17}, "direction_of_C#2's_move": "12° from a ⟨111⟩ direction", "isotopes_in_r²SCAN": [{"change": "¹³C in place of ¹²C at C#2 and C#1", "wavenumber_cm⁻¹": 1688, "shift_cm⁻¹": -30.6}]}, {"r²SCAN_wavenumber_cm⁻¹": 1514, "degeneracy": 1, "lies": "12% above the host's phonon bands", "shares_of_its_kinetic_energy": {"C#8": 0.21, "C#2": 0.12, "C#6": 0.12, "C#3": 0.08, "C#5": 0.05, "C#1": 0.03}, "moves_for_a_longest_of_1": {"C#1": "0.37 0.16 0.03", "C#2": "0.23 0.67 -0.24", "C#3": "-0.32 0.02 -0.52", "C#4": "-0.16 0.05 -0.19", "C#5": "0.17 -0.17 0.44", "C#6": "-0.43 -0.60 -0.07", "C#7": "-0.14 -0.17 0.08", "C#8": "-0.50 -0.77 0.40", "C#9": "0.19 0.22 -0.08", "C#10": "-0.16 -0.15 0.08"}, "changes_of_bonds_with_those_moves": {"C#2–C#3": -0.23, "C#2–C#5": 0.44, "C#2–C#6": 1.36, "C#1–C#4": -0.11, "C#1–C#7": -0.59, "C#1–C#8": 0.36}, "isotopes_in_r²SCAN": [{"change": "¹³C in place of ¹²C at C#2 and C#1", "wavenumber_cm⁻¹": 1506, "shift_cm⁻¹": -8.8}]}, {"r²SCAN_wavenumber_cm⁻¹": 1459, "degeneracy": 1, "lies": "8% above the host's phonon bands", "shares_of_its_kinetic_energy": {"C#8": 0.14, "C#1": 0.12, "C#7": 0.04, "C#9": 0.04}, "moves_for_a_longest_of_1": {"C#1": "0.83 0.08 0.37", "C#2": "0.11 0.04 0.17", "C#3": "0.01 0.08 0.01", "C#4": "-0.08 -0.08 -0.06", "C#5": "0.07 0.04 0.13", "C#6": "-0.23 -0.26 -0.07", "C#7": "-0.41 -0.36 0.06", "C#8": "-0.27 0.35 -0.90", "C#9": "0.24 0.38 -0.30", "C#10": "-0.13 -0.17 0.22"}, "changes_of_bonds_with_those_moves": {"C#2–C#3": 0.15, "C#2–C#6": 0.48, "C#1–C#4": -0.23, "C#1–C#7": -1.17, "C#1–C#8": 1.61}, "isotopes_in_r²SCAN": [{"change": "¹³C in place of ¹²C at C#2 and C#1", "wavenumber_cm⁻¹": 1456, "shift_cm⁻¹": -2.5}]}, {"r²SCAN_wavenumber_cm⁻¹": 1452, "degeneracy": 1, "lies": "8% above the host's phonon bands", "shares_of_its_kinetic_energy": {"C#1": 0.22, "C#10": 0.16, "C#9": 0.14, "C#7": 0.1, "C#8": 0.08}, "moves_for_a_longest_of_1": {"C#1": "-0.94 -0.28 -0.20", "C#3": "0.02 -0.06 0.00", "C#4": "0.07 -0.09 0.26", "C#5": "0.01 0.12 -0.07", "C#6": "0.08 0.08 0.00", "C#7": "0.62 0.27 0.00", "C#8": "0.31 -0.13 0.48", "C#9": "0.31 0.59 -0.45", "C#10": "-0.33 -0.58 0.51"}, "changes_of_bonds_with_those_moves": {"C#2–C#6": -0.14, "C#1–C#4": 0.23, "C#1–C#7": 1.51, "C#1–C#8": -1.36}, "direction_of_C#1's_move": "20° from a ⟨100⟩ direction", "isotopes_in_r²SCAN": [{"change": "¹³C in place of ¹²C at C#2 and C#1", "no_value": "It then mixes with other modes, or no longer counts as local."}]}, {"r²SCAN_wavenumber_cm⁻¹": 1406, "degeneracy": 1, "lies": "4% above the host's phonon bands", "motion": "It's mostly a motion of other atoms, with under a tenth of its kinetic energy on C#2 and C#1.", "shares_of_its_kinetic_energy": {"C#6": 0.19, "C#5": 0.13, "C#1": 0.07, "C#3": 0.05, "C#7": 0.05, "C#8": 0.05}, "moves_for_a_longest_of_1": {"C#1": "-0.57 -0.12 -0.22", "C#2": "0.15 0.14 -0.03", "C#3": "0.12 0.41 -0.27", "C#4": "0.03 -0.08 0.20", "C#5": "0.44 -0.22 0.66", "C#6": "-0.57 -0.82 -0.01", "C#7": "0.42 0.26 -0.10", "C#8": "0.33 0.18 -0.33", "C#9": "-0.17 -0.03 -0.11", "C#10": "0.18 0.03 0.11"}, "changes_of_bonds_with_those_moves": {"C#2–C#3": 0.36, "C#2–C#5": 0.67, "C#2–C#6": 1.18, "C#1–C#4": 0.3, "C#1–C#7": 0.97, "C#1–C#8": -0.64}, "isotopes_in_r²SCAN": [{"change": "¹³C in place of ¹²C at C#2 and C#1", "wavenumber_cm⁻¹": 1400, "shift_cm⁻¹": -6.4}]}, {"r²SCAN_wavenumber_cm⁻¹": 1374, "degeneracy": 1, "lies": "2% above the host's phonon bands", "motion": "It's mostly a motion of other atoms, with under a tenth of its kinetic energy on C#2 and C#1.", "shares_of_its_kinetic_energy": {"C#8": 0.1, "C#5": 0.08, "C#4": 0.08, "C#7": 0.04}, "moves_for_a_longest_of_1": {"C#1": "-0.26 -0.24 0.20", "C#2": "-0.10 0.22 -0.37", "C#3": "0.08 0.11 0.07", "C#4": "0.64 -0.45 0.44", "C#5": "-0.47 0.66 -0.42", "C#6": "0.12 -0.06 0.14", "C#7": "0.40 0.45 -0.20", "C#8": "-0.45 -0.33 -0.83", "C#9": "-0.27 -0.34 0.09", "C#10": "0.19 0.16 -0.05", "C#11": "-0.02 0.04 -0.09"}, "changes_of_bonds_with_those_moves": {"C#2–C#3": -0.4, "C#2–C#5": -0.11, "C#1–C#4": 0.17, "C#1–C#7": 1.0, "C#1–C#8": 0.65}, "isotopes_in_r²SCAN": [{"change": "¹³C in place of ¹²C at C#2 and C#1", "wavenumber_cm⁻¹": 1372, "shift_cm⁻¹": -2.1}]}], "modes_above_the_bands_on_the_defect's_other_atoms": [{"r²SCAN_wavenumber_cm⁻¹": 1485, "atom_with_the_largest_share": "C (19%), 2.1 Å from the nearest light atom, with C at 1.44 Å, C at 1.50 Å, C at 1.53 Å and C at 1.57 Å"}, {"r²SCAN_wavenumber_cm⁻¹": 1478, "atom_with_the_largest_share": "C (39%), 2.1 Å from the nearest light atom, with C at 1.44 Å, C at 1.51 Å, C at 1.52 Å and C at 1.59 Å"}, {"r²SCAN_wavenumber_cm⁻¹": 1438, "atom_with_the_largest_share": "C (35%), 3.3 Å from the nearest light atom, with C at 1.46 Å, C at 1.50 Å, C at 1.50 Å and C at 1.58 Å"}], "light_atoms_in_r²SCAN": [{"atom": "C#2", "neighbours_Å": {"C#3": 1.28, "C#5": 1.361, "C#6": 1.403}, "principal_axes": [{"axis": "0.26 -0.30 0.92", "force_constant_eV/Å²": 108.4, "own_wavenumber_cm⁻¹": 1567, "quartiles_cm⁻¹": [850, 1840, 1990]}, {"axis": "0.46 0.87 0.16", "force_constant_eV/Å²": 83.1, "own_wavenumber_cm⁻¹": 1372, "quartiles_cm⁻¹": [780, 1510, 1720]}, {"axis": "0.85 -0.38 -0.36", "force_constant_eV/Å²": 17.8, "own_wavenumber_cm⁻¹": 635, "quartiles_cm⁻¹": [470, 600, 730]}]}, {"atom": "C#1", "neighbours_Å": {"C#4": 1.352, "C#7": 1.424, "C#8": 1.43}, "principal_axes": [{"axis": "0.29 0.44 -0.85", "force_constant_eV/Å²": 90.4, "own_wavenumber_cm⁻¹": 1431, "quartiles_cm⁻¹": [870, 1750, 1750]}, {"axis": "0.92 0.12 0.37", "force_constant_eV/Å²": 62.5, "own_wavenumber_cm⁻¹": 1190, "quartiles_cm⁻¹": [720, 1330, 1450]}, {"axis": "0.26 -0.89 -0.37", "force_constant_eV/Å²": 20.4, "own_wavenumber_cm⁻¹": 679, "quartiles_cm⁻¹": [530, 620, 760]}]}], "bonds_by_method_Å": {"C#2–C#3": {"r²SCAN": 1.28, "HSE06": 1.278, "PBEsol": 1.29, "RPBE": 1.289}, "C#1–C#4": {"r²SCAN": 1.352, "HSE06": 1.356, "PBEsol": 1.359, "RPBE": 1.359}}, "host_crystal": {"primitive_cell_Å": ["0.0000 1.7799 -1.7799", "-1.7799 -1.7799 0.0000", "0.0000 1.7799 1.7799"], "supercell_matrices": {"96 sites": [[2, 4, 4], [0, 4, 1], [-2, 0, 3]]}}, "run_times": ["r²SCAN relaxation, force constants and local modes, in VASP, in the small cell (98 atoms): 7,885 s on 16 vCPUs (AMD EPYC).", "HSE06 relaxation and displacements, in VASP, in the small cell (98 atoms): 2,066 s on 32 vCPUs (Intel Xeon).", "PBEsol relaxation and displacements, in VASP, in the small cell (98 atoms): 744 s on 16 vCPUs (AMD EPYC).", "RPBE relaxation and displacements, in VASP, in the small cell (98 atoms): 1,043 s on 16 vCPUs (AMD EPYC).", "r²SCAN single point at another spin, in VASP, in the small cell (98 atoms): 142 s on 16 vCPUs (AMD EPYC)."]}